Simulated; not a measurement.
{"formula": "LiBa3NbO6", "space_group": "R-3c", "property": "Bader charges", "method": {"name": "r²SCAN, with Bader's analysis of the density", "program": "our DFT code", "known_error": "In our tests on over 100 crystals, our DFT code's and VASP's mean charges of an element differed by 0.01 e in the median, and by about 0.3 e at most, in perchlorates, where our DFT code's match a calculation with all the electrons."}, "notes": ["A Bader charge is not an oxidation state: in a salt it's usually smaller, and in an alloy it also counts how the atoms share the space.", "Our own script averages the atoms' charges, and gives any maximum of the density on a bond between two like atoms of a non-metal or metalloid to those atoms.", "The remaining notes are on the crystal's structure and ground state.", "In a wide-gap oxide of Ti, V, Nb, Ta, Mo or W, the gap in r²SCAN is typically 0 to 15% below the measured edge of absorption, by our tests."], "structure": {"cell": {"a": 10.324, "c": 11.508}, "sites": [["Li", "6a", 0, 0, 0.25], ["Ba", "18e", 0.3529, 0, 0.25], ["Nb", "6b", 0, 0, 0], ["O", "36f", 0.0205, 0.1665, 0.3971]], "relaxed_in": "r²SCAN", "starting_structure": "a guess, made by putting other elements into another crystal's structure, and relaxing or resizing it with learned potentials"}, "values": {"mean_charges_e": {"Li": 0.91, "Ba": 1.54, "Nb": 2.79, "O": -1.39}, "mean_basin_volumes_Å3": {"Li": 3.8, "Ba": 23.7, "Nb": 8.8, "O": 15.6}}, "ground_state": {"method": "r²SCAN", "program": "our DFT code", "energy_above_hull_meV_per_atom": 0, "magnetic_order": "none"}, "run_times": {"this_property": ["Our DFT code, r²SCAN single point with Bader charges (22 atoms, 128 k-points): 17 s on 4 vCPUs (AMD EPYC)."]}}